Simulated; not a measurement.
{"formula": "BiPaO4", "space_group": "I4_1/amd", "property": "Bader charges", "method": {"name": "r²SCAN, with Bader's analysis of the density", "program": "our DFT code", "known_error": "In our tests on over 100 crystals, our DFT code's and VASP's mean charges of an element differed by 0.01 e in the median, and by about 0.3 e at most, in perchlorates, where our DFT code's match a calculation with all the electrons."}, "notes": ["A Bader charge is not an oxidation state: in a salt it's usually smaller, and in an alloy it also counts how the atoms share the space.", "Our own script averages the atoms' charges, and gives any maximum of the density on a bond between two like atoms of a non-metal or metalloid to those atoms.", "The values leave out spin–orbit coupling.", "The remaining notes are on the crystal's structure and ground state.", "Few compounds of Pa have been made, so a missing competing phase is likelier than usual.", "Where empty 5f levels set the gap, that in r²SCAN can be far narrower than a hybrid functional's, and we haven't tested it against measurement.", "With spin–orbit coupling a gap in r²SCAN is usually too narrow, so it needn't be nearer the real one than the gap without."], "caution": "The crystal's structure or ground state is in some doubt; see the notes after the results.", "values": {"mean_charges_e": {"Bi": 2.07, "Pa": 2.97, "O": -1.26}, "mean_basin_volumes_Å3": {"Bi": 16.2, "Pa": 15.3, "O": 12.6}}, "structure": {"origin_choice": 2, "cell": {"a": 5.496, "c": 10.854}, "sites": [["Bi", "4a", 0, 0.75, 0.125], ["Pa", "4b", 0, 0.25, 0.375], ["O", "16f", 0.2696, 0, 0]], "relaxed_in": "r²SCAN", "starting_structure": "a guess, made by putting other elements into another crystal's structure, and relaxing or resizing it with learned potentials"}, "ground_state": {"method": "r²SCAN", "program": "our DFT code", "energy_above_hull_meV_per_atom": 17, "magnetic_order": "none"}, "notes_on_the_results": {"notes": ["The remaining notes are on the crystal's structure and ground state.", "The crystal lies 17 meV per atom above another structure of this formula, one from our own calculations in space group R-3m."]}, "run_times": {"this_property": ["Our DFT code, r²SCAN single point with Bader charges (12 atoms, 245 k-points): 17 s on 4 vCPUs (AMD EPYC)."]}}